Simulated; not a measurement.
{"series": "Guests on sites of Ta at the stacking fault on (0 0 0 1), with a shift of 1/6[2 -1 -1 0] in C40 TaSi2", "what_changes": "the guest", "about": "These values are gathered from the members' own records, and the series may have further members that aren't given here. A pair of members is compared in the methods that have both. The methods disagree on it if two put it in opposite orders, each by more than any stated margin, and it's otherwise too close to tell if one is within that margin. Signs are counted likewise. A percentage is null where the mean size is within the margin. Agreement between methods doesn't show that they're right.", "quantities": [{"quantity": "the segregation energy on the site nearest the fault's middle, in eV", "methods_and_checks": ["Each energy is against a site far from the fault, and is negative where the fault binds the guest. r²SCAN relaxed a member in our DFT code, with plane waves and PAW, and any other functional is a single point on that structure, scaled to its own volume but for HSE06 and TASK. These segregation energies haven't been checked against measurements."], "members": [{"member": "a vacancy of Ta", "r2SCAN": 0.684, "PBEsol": 0.604, "RPBE": 0.639}, {"member": "Mg on a site of Ta", "r2SCAN": 0.267, "PBEsol": 0.234, "RPBE": 0.23}, {"member": "Si on a site of Ta", "note": "The guest lies 0.72 Å off its site at the reference, and not every direction was tried at each site. ", "r2SCAN": -0.051, "PBEsol": -0.04, "RPBE": -0.041}, {"member": "Sc on a site of Ta", "r2SCAN": 0.17, "PBEsol": 0.171, "RPBE": 0.151}, {"member": "Ti on a site of Ta", "r2SCAN": 0.192, "PBEsol": 0.18, "RPBE": 0.175}, {"member": "V on a site of Ta", "r2SCAN": 0.179, "PBEsol": 0.168, "RPBE": 0.173}, {"member": "Cr on a site of Ta", "note": "In PBEsol the largest moments at the main sites are 0, 0 and 0 μB, unlike r²SCAN's, so its energies are of another magnetic state. In RPBE the largest moments at the main sites are 0.44, 0 and 0.57 μB, unlike r²SCAN's, so its energies are of another magnetic state.", "r2SCAN": 0.285, "PBEsol": 0.203, "RPBE": 0.218}, {"member": "Mn on a site of Ta", "note": "In PBEsol the largest moments at the main sites are 0, 0 and 0.8 μB, unlike r²SCAN's, so its energies are of another magnetic state. In RPBE the largest moments at the main sites are 1.52, 1.49 and 1.68 μB, unlike r²SCAN's, so its energies are of another magnetic state.", "r2SCAN": 0.353, "PBEsol": 0.297, "RPBE": 0.302, "r2SCAN in VASP": 0.354}, {"member": "Fe on a site of Ta", "note": "In PBEsol the largest moments at the main sites are 0, 0 and 0 μB, unlike r²SCAN's, so its energies are of another magnetic state. In RPBE the largest moments at the main sites are 0.87, 1.53 and 0.75 μB, unlike r²SCAN's, so its energies are of another magnetic state.", "r2SCAN": 0.324, "PBEsol": 0.422, "RPBE": 0.385}, {"member": "Co on a site of Ta", "note": "The guest's moment differs by over 1 μB between sites, so their energies are of unlike magnetic states. In PBEsol the largest moments at the main sites are 0, 0 and 0 μB, unlike r²SCAN's, so its energies are of another magnetic state. In RPBE the largest moments at the main sites are 0, 0.62 and 0 μB, unlike r²SCAN's, so its energies are of another magnetic state.", "r2SCAN": 0.42, "PBEsol": 0.477, "RPBE": 0.454}, {"member": "Ni on a site of Ta", "note": "The guest lies 0.43 Å off its site at the reference, and not every direction was tried at each site. ", "r2SCAN": 0.372, "PBEsol": 0.36, "RPBE": 0.357}, {"member": "Cu on a site of Ta", "note": "The guest lies 0.51 Å off its site at the reference, and not every direction was tried at each site. ", "r2SCAN": 0.341, "PBEsol": 0.313, "RPBE": 0.312}, {"member": "Ga on a site of Ta", "note": "The guest lies 0.5 Å off its site at the reference, and not every direction was tried at each site. ", "r2SCAN": -0.019, "PBEsol": -0.028, "RPBE": -0.04}, {"member": "Ge on a site of Ta", "note": "The guest lies 0.56 Å off its site at the reference, and not every direction was tried at each site. ", "r2SCAN": -0.169, "PBEsol": -0.129, "RPBE": -0.132}, {"member": "Zr on a site of Ta", "r2SCAN": -0.022, "PBEsol": -0.009, "RPBE": -0.02}, {"member": "Nb on a site of Ta", "r2SCAN": -0.008, "PBEsol": -0.004, "RPBE": 0.0}, {"member": "Mo on a site of Ta", "r2SCAN": 0.027, "PBEsol": 0.028, "RPBE": 0.044}, {"member": "Ru on a site of Ta", "r2SCAN": 0.251, "PBEsol": 0.226, "RPBE": 0.238}, {"member": "Pd on a site of Ta", "r2SCAN": 0.303, "PBEsol": 0.291, "RPBE": 0.269}, {"member": "Hf on a site of Ta", "r2SCAN": 0.019, "PBEsol": 0.023, "RPBE": 0.007}, {"member": "W on a site of Ta", "r2SCAN": -0.002, "PBEsol": -0.001, "RPBE": 0.011}, {"member": "Pt on a site of Ta", "r2SCAN": 0.187, "PBEsol": 0.189, "RPBE": 0.171}], "agreement": {"margin": 0.01, "all methods": {"on_each_member's_sign": {"agree": 18, "disagree": 0, "too_close_to_tell": 4}, "on_each_pair's_order": {"agree": 210, "disagree": 6, "too_close_to_tell": 15}}, "PBEsol against r2SCAN": {"on_each_member's_sign": {"agree": 19, "disagree": 0, "too_close_to_tell": 3}, "on_each_pair's_order": {"agree": 214, "disagree": 6, "too_close_to_tell": 11}, "mean_difference": -0.00582, "mean_absolute_difference_as_percent_of_the_mean_size": 12.7, "mean_absolute_difference_in_changes_between_members_as_percent_of_their_mean_size": 18.9}, "RPBE against r2SCAN": {"on_each_member's_sign": {"agree": 19, "disagree": 0, "too_close_to_tell": 3}, "on_each_pair's_order": {"agree": 214, "disagree": 5, "too_close_to_tell": 12}, "mean_difference": -0.00909, "mean_absolute_difference_as_percent_of_the_mean_size": 12.1, "mean_absolute_difference_in_changes_between_members_as_percent_of_their_mean_size": 15.3}}}, {"quantity": "the segregation energy on the next site, 1.2 Å from the fault's middle, in eV", "methods_and_checks": ["Each energy is against a site far from the fault, and is negative where the fault binds the guest. r²SCAN relaxed a member in our DFT code, with plane waves and PAW, and any other functional is a single point on that structure, scaled to its own volume but for HSE06 and TASK. These segregation energies haven't been checked against measurements."], "members": [{"member": "a vacancy of Ta", "r2SCAN": 0.338, "PBEsol": 0.304, "RPBE": 0.335}, {"member": "Mg on a site of Ta", "r2SCAN": 0.093, "PBEsol": 0.067, "RPBE": 0.075}, {"member": "Si on a site of Ta", "note": "The guest lies 0.72 Å off its site at the reference, and not every direction was tried at each site. ", "r2SCAN": -0.03, "PBEsol": -0.058, "RPBE": -0.043}, {"member": "Sc on a site of Ta", "r2SCAN": 0.185, "PBEsol": 0.192, "RPBE": 0.178}, {"member": "Ti on a site of Ta", "r2SCAN": 0.1, "PBEsol": 0.102, "RPBE": 0.099}, {"member": "V on a site of Ta", "r2SCAN": 0.031, "PBEsol": 0.025, "RPBE": 0.03}, {"member": "Cr on a site of Ta", "note": "In PBEsol the largest moments at the main sites are 0, 0 and 0 μB, unlike r²SCAN's, so its energies are of another magnetic state. In RPBE the largest moments at the main sites are 0.44, 0 and 0.57 μB, unlike r²SCAN's, so its energies are of another magnetic state.", "r2SCAN": -0.024, "PBEsol": -0.027, "RPBE": -0.019}, {"member": "Mn on a site of Ta", "note": "In PBEsol the largest moments at the main sites are 0, 0 and 0.8 μB, unlike r²SCAN's, so its energies are of another magnetic state. In RPBE the largest moments at the main sites are 1.52, 1.49 and 1.68 μB, unlike r²SCAN's, so its energies are of another magnetic state.", "r2SCAN": -0.116, "PBEsol": -0.078, "RPBE": -0.094, "r2SCAN in VASP": -0.116}, {"member": "Fe on a site of Ta", "note": "In PBEsol the largest moments at the main sites are 0, 0 and 0 μB, unlike r²SCAN's, so its energies are of another magnetic state. In RPBE the largest moments at the main sites are 0.87, 1.53 and 0.75 μB, unlike r²SCAN's, so its energies are of another magnetic state.", "r2SCAN": -0.103, "PBEsol": -0.137, "RPBE": -0.116}, {"member": "Co on a site of Ta", "note": "The guest's moment differs by over 1 μB between sites, so their energies are of unlike magnetic states. In PBEsol the largest moments at the main sites are 0, 0 and 0 μB, unlike r²SCAN's, so its energies are of another magnetic state. In RPBE the largest moments at the main sites are 0, 0.62 and 0 μB, unlike r²SCAN's, so its energies are of another magnetic state.", "r2SCAN": -0.144, "PBEsol": -0.197, "RPBE": -0.169}, {"member": "Ni on a site of Ta", "note": "The guest lies 0.43 Å off its site at the reference, and not every direction was tried at each site. ", "r2SCAN": -0.186, "PBEsol": -0.194, "RPBE": -0.165}, {"member": "Cu on a site of Ta", "note": "The guest lies 0.51 Å off its site at the reference, and not every direction was tried at each site. ", "r2SCAN": -0.072, "PBEsol": -0.1, "RPBE": -0.085}, {"member": "Ga on a site of Ta", "note": "The guest lies 0.5 Å off its site at the reference, and not every direction was tried at each site. ", "r2SCAN": -0.172, "PBEsol": -0.19, "RPBE": -0.195}, {"member": "Ge on a site of Ta", "note": "The guest lies 0.56 Å off its site at the reference, and not every direction was tried at each site. ", "r2SCAN": -0.14, "PBEsol": -0.159, "RPBE": -0.172}, {"member": "Zr on a site of Ta", "r2SCAN": 0.067, "PBEsol": 0.078, "RPBE": 0.071}, {"member": "Nb on a site of Ta", "r2SCAN": 0.012, "PBEsol": 0.013, "RPBE": 0.014}, {"member": "Mo on a site of Ta", "r2SCAN": -0.047, "PBEsol": -0.049, "RPBE": -0.043}, {"member": "Ru on a site of Ta", "r2SCAN": -0.222, "PBEsol": -0.218, "RPBE": -0.202}, {"member": "Pd on a site of Ta", "r2SCAN": -0.377, "PBEsol": -0.36, "RPBE": -0.334}, {"member": "Hf on a site of Ta", "r2SCAN": 0.077, "PBEsol": 0.082, "RPBE": 0.073}, {"member": "W on a site of Ta", "r2SCAN": -0.076, "PBEsol": -0.076, "RPBE": -0.071}, {"member": "Pt on a site of Ta", "r2SCAN": -0.49, "PBEsol": -0.464, "RPBE": -0.441}], "agreement": {"margin": 0.01, "all methods": {"on_each_member's_sign": {"agree": 22, "disagree": 0}, "on_each_pair's_order": {"agree": 215, "disagree": 5, "too_close_to_tell": 11}}, "PBEsol against r2SCAN": {"on_each_member's_sign": {"agree": 22, "disagree": 0}, "on_each_pair's_order": {"agree": 217, "disagree": 4, "too_close_to_tell": 10}, "mean_difference": -0.00673, "mean_absolute_difference_as_percent_of_the_mean_size": 11.9, "mean_absolute_difference_in_changes_between_members_as_percent_of_their_mean_size": 12.3}, "RPBE against r2SCAN": {"on_each_member's_sign": {"agree": 22, "disagree": 0}, "on_each_pair's_order": {"agree": 217, "disagree": 2, "too_close_to_tell": 12}, "mean_difference": 0.001, "mean_absolute_difference_as_percent_of_the_mean_size": 10.6, "mean_absolute_difference_in_changes_between_members_as_percent_of_their_mean_size": 11.4}}}]}